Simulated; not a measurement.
{"material": "I4/m Nb₄N₅(001) on C2/m HgCdO₂(11-1)", "family": "metals on semiconductors and insulators", "design": {"substrate": "HgCdO2", "film": "Nb4N5", "fit": 1}, "method": "One abrupt interface between two stoichiometric slabs in vacuum, at 0 K, with the film strained to the substrate. Indices are on the axes of each space group's standard setting. Each crystal was relaxed beforehand in r²SCAN+rVV10 in VASP. The learned potential PET-MAD ranked its faces and endings, and with D3 chose the arrangement, and but for magnetic metals and some other magnets set the film's thinning and inner displacements and each slab's far face, which DFT holds as they are. r²SCAN+rVV10 in our DFT code (PAW, 480 eV, dipole correction) relaxed up to 6 Å on each side of the interface, and the same atoms of each slab alone, for up to three pairs of endings. The values are those of the pair with the highest work of separation less the cost of its two cuts, which is the potential's less what the bare slabs gain in DFT. Band edges are those of the unstrained bulk crystals in HSE06, plus any spin–orbit shift from r²SCAN in VASP, lined up by the atoms' potentials in each slab's middle, and followed to the interface along any field there.", "check_against_measurements": {"summary": "The barriers were compared with published measurements on 249 pairs, whatever face was measured and with a pair's two barriers related by its measured gap, and were 0.45 eV off for electrons and 0.53 for holes (root mean square), with the largest misses on wide gaps. Their differences between two substrates under one metal beat predicting none, though for electrons only narrowly without the gaps of over 5 eV, but those between two metals on one substrate didn't: they were 0.44 eV off against 0.38, though 70% of those measured at 0.2 eV or more had the right sign. The works were compared with those of 62 pairs, mostly from liquid drops on ceramics or glass and then raised by 28% (the median by which the solid metals' calculated surface energies exceed their liquids' measured surface tensions), and were 0.76 J/m² too high on average, most of all on nitrides, SiC and diamond, and their differences were worse than predicting none (1.04 against 0.54 J/m²). The dipole is unchecked. Where two metals' barriers were calculated to differ by 0.65 eV or more, the measured difference was typically a third of that, so a ranking of metals is the calculation's, and may not hold in real contacts. The 25 electron barriers that were calculated at 0.6 eV or less, with 1.5 eV or more for holes, were 0.5 eV too low on average. About a fifth of the library was added after this comparison: most of its magnets, ordered alloys and semimetals, every crystal of over 24 atoms, and those with Pr, Nd or a noble gas. Eleven electron barriers with those metals, seven of them Cr's, were then 0.77 eV off, or 0.43 without Cr on BN, which was 2.2 eV too low. Three more were stopped unfinished.", "properties": {"electron barrier": {"bar": "missed, with an error in a change of substrate of 0.63 eV, against a bar of 0.40 and 1.31 for predicting no change", "least_change_taken_as_resolved": "0.65 eV"}, "hole barrier": {"bar": "missed, with an error in a change of substrate of 0.80 eV, against a bar of 0.40 and 1.71 for predicting no change", "least_change_taken_as_resolved": "0.8 eV"}}, "failed": {"a barrier's change between two metals on one substrate": "an error of 0.44 eV, against a bar of 0.40 and 0.38 for predicting no change", "work of separation": "an error in a change of 1.04 J/m², against a bar of 0.45 and 0.54 for predicting no change"}}, "known_limit": "Against measurements of liquid metals on crystals with a gap, this method's works of separation did worse than predicting no change. They are those of ideal, clean faces, and can be many times the measured ones, above all on diamond, SiC and nitrides. Our DFT code often warns that a k-mesh, which is shifted off Γ, lacks the crystal's symmetry. For 107 bulk crystals with that warning, the HSE06 gaps were within 0.1 eV of VASP's. Its effect on the slabs is untested.", "warnings": ["Nothing tests how far the two crystals would react in time, or whether this interface could be grown. Other faces, endings or oxygen contents can give very different values."], "caution": "Some of these results are doubtful; see the notes after them.", "substrate": {"formula": "HgCdO2", "space_group": "C2/m", "lattice_lengths_A": [6.019, 3.463, 6.466], "face": "(11-1)", "cells_in_the_ending": 1, "outer_planes_before_relaxing": "O, HgCd at 0.6 Å, O at 1.1 Å, O at 2.8 Å", "on_the_relaxed_bare_face": "each element's outermost atom lies at a depth of 0.0 Å for O, 0.4 Å for Hg and 0.5 Å for Cd", "hse06_gap_eV": 1.85, "r2scan_rvv10_gap_without_spin_orbit_coupling_eV": 0.79, "spin_orbit_coupling_included": true, "bare_ionisation_energy_eV": 6.23, "bare_electron_affinity_eV": 4.38}, "film": {"formula": "Nb4N5", "space_group": "I4/m", "lattice_lengths_A": [6.866, 6.866, 4.275], "face": "(001)", "cells_in_the_ending": 1, "outer_planes_before_relaxing": "Nb₄N₅, Nb₄N₅ at 2.1 Å", "on_the_relaxed_bare_face": "each element's outermost atom lies at a depth of 0.0 Å for N and 0.5 Å for Nb", "note": "The lattice lengths are the unstrained crystal's, and the bare levels the strained film's.", "bare_work_function_eV": 3.1}, "fit": "1 cell of Nb₄N₅(001) on 2 of HgCdO₂(11-1), with [010] along [112], in 46.1 Å² and 118 atoms; the film is strained by +2.3% and −4.5% in the plane and +0.6% along its normal", "values": {"electron_barrier_eV": -0.29, "hole_barrier_eV": 2.14, "work_of_separation_J_per_m2": 2.45, "shortest_distance_across_A": 1.82, "interface_dipole_eV": -1.0}, "standard_errors": {"electron_barrier_eV": 0.29, "hole_barrier_eV": 0.29, "interface_dipole_eV": 0.29}, "definitions": {"electron_barrier_eV": "The substrate's conduction edge less the Fermi level.", "hole_barrier_eV": "The Fermi level less the substrate's valence edge.", "work_of_separation_J_per_m2": "The energy to part the interface into two relaxed slabs, with the film still strained.", "shortest_distance_across_A": "The shortest distance between an atom of the substrate and one of the film.", "interface_dipole_eV": "How far joining raises the film's levels against the substrate's, from where a common vacuum level puts them.", "standard_errors": "Rough allowances for tied endings, a field in a slab, charge in r²SCAN's bands or a semimetal's gap on the k-mesh. They aren't statistical, and leave out the method's own error."}, "search": ["the learned potential PET-MAD, with D3's dispersion, relaxed 32 placings, and has a work of separation of 1.49 J/m² for this one", "HgCdO₂ ends, before relaxing and in one cell of its face, in O, HgCd at 0.6 Å, O at 1.1 Å, O at 2.8 Å", "Nb₄N₅ ends, before relaxing and in one cell of its face, in Nb₄N₅, Nb₄N₅ at 2.1 Å"], "other_endings": [], "bonding": "shortest distance across 1.82 Å (Nb–O, the film's atom first); contacts within 1.17 times their covalent radii and 0.7 Å of both atoms' shortest: Nb–O 6.5 per nm² at 1.82–2.07 Å, Nb–Hg 2.2 per nm² at 3.37 Å", "structure": {"cell_A": [[-0.345, 6.635, 0.0], [-6.944, 0.0, 0.0], [0.0, 0.0, 48.0]], "symbols": "O Hg Cd O O Hg Cd O O Hg Cd O O Hg Cd O O Hg Cd O O Hg Cd O O Hg Cd O O Hg Cd O O Hg Cd O O Hg Cd O O Hg Cd O O Hg Cd O O Hg Cd O O Hg Cd O O Hg Cd O O Hg Cd O Nb Nb Nb Nb N N N N N Nb Nb Nb Nb N N N N N Nb Nb Nb Nb N N N N N Nb Nb Nb Nb N N N N N Nb Nb Nb Nb N N N N N Nb Nb Nb Nb N N N N N", "substrate_atoms": 64, "positions_from_the_learned_potential_A": [[-1.63, 5.25, 7.01], [-1.43, 0.54, 7.38], [-3.35, 3.95, 7.5], [-1.59, 2.47, 7.81], [-3.34, 4.14, 9.78], [-3.52, 6.04, 10.25], [-1.61, 2.71, 10.17], [-3.35, 1.31, 10.72], [-1.61, 3.07, 12.45], [-1.78, 4.97, 13.01], [-3.34, 1.65, 13.01], [-1.61, 0.24, 13.58], [-3.34, 2.07, 15.28], [-3.51, 3.97, 15.85], [-1.6, 0.66, 15.85], [-3.68, 5.88, 16.41], [-1.59, 1.08, 18.11], [-1.76, 2.98, 18.68], [-3.67, 6.3, 18.68], [-1.93, 4.88, 19.24], [-3.32, 0.08, 20.95], [-3.49, 1.99, 21.51], [-1.93, 5.3, 21.51], [-3.66, 3.89, 22.07], [-1.95, 5.68, 23.84], [-1.73, 0.93, 24.37], [-3.64, 4.19, 24.28], [-1.87, 2.83, 24.94], [-3.68, 4.41, 26.63], [-3.61, 6.32, 27.13], [-1.85, 3.22, 27.14], [-6.91, 2.06, 27.93], [-5.1, 5.25, 7.01], [-4.9, 0.54, 7.38], [-6.82, 3.95, 7.5], [-5.07, 2.47, 7.81], [-6.82, 4.14, 9.78], [-6.99, 6.04, 10.25], [-5.08, 2.71, 10.17], [-6.82, 1.31, 10.72], [-5.08, 3.07, 12.45], [-5.25, 4.97, 13.01], [-6.82, 1.65, 13.01], [-5.08, 0.24, 13.58], [-6.81, 2.07, 15.28], [-6.98, 3.97, 15.85], [-5.07, 0.66, 15.85], [-7.15, 5.88, 16.41], [-5.06, 1.08, 18.11], [-5.23, 2.98, 18.68], [-7.14, 6.3, 18.68], [-5.4, 4.88, 19.24], [-6.79, 0.08, 20.95], [-6.96, 1.99, 21.51], [-5.4, 5.3, 21.51], [-7.13, 3.89, 22.07], [-5.38, 5.65, 23.87], [-5.23, 0.9, 24.37], [-7.15, 4.29, 24.3], [-5.44, 2.81, 24.86], [-0.28, 4.82, 26.72], [-6.85, 0.09, 27.31], [-5.49, 3.38, 26.99], [-3.04, 1.48, 27.93], [-0.73, 0.68, 40.59], [-3.59, 5.73, 40.59], [-6.5, 4.61, 40.58], [-4.76, 1.81, 40.58], [-5.81, 6.53, 40.99], [-2.73, 1.18, 40.79], [-1.58, 5.23, 40.79], [-6.86, 2.55, 40.76], [-4.41, 3.86, 40.76], [-4.15, 3.84, 38.58], [-0.18, 2.58, 38.58], [-2.78, 1.29, 38.58], [-1.54, 5.12, 38.58], [-2.16, 3.21, 38.55], [-6.34, 4.6, 38.61], [-4.93, 1.82, 38.61], [-3.67, 5.87, 38.61], [-0.65, 0.54, 38.61], [-0.51, 0.56, 36.45], [-3.82, 5.86, 36.45], [-6.46, 4.61, 36.44], [-4.8, 1.8, 36.44], [-5.8, 6.52, 36.43], [-2.68, 1.22, 36.43], [-1.64, 5.2, 36.43], [-6.91, 2.56, 36.43], [-4.36, 3.85, 36.43], [-4.15, 3.88, 34.29], [-0.18, 2.54, 34.28], [-2.82, 1.3, 34.28], [-1.5, 5.12, 34.3], [-2.16, 3.21, 34.31], [-6.33, 4.54, 34.33], [-4.95, 1.88, 34.35], [-3.61, 5.88, 34.33], [-0.72, 0.54, 34.33], [-0.51, 0.54, 32.18], [-3.85, 5.92, 32.16], [-6.44, 4.57, 32.15], [-4.84, 1.81, 32.2], [-5.82, 6.52, 32.2], [-2.71, 1.28, 32.13], [-1.63, 5.15, 32.14], [-6.97, 2.55, 32.14], [-4.29, 3.86, 32.15], [-4.34, 3.99, 30.17], [-6.83, 2.35, 30.03], [-2.94, 1.29, 30.02], [-1.44, 5.09, 30.18], [-2.22, 3.28, 29.76], [-6.38, 4.48, 29.97], [-4.9, 1.87, 30.01], [-3.58, 5.86, 30.02], [-0.8, 0.52, 30.06]], "relaxed_positions_A": [[-1.63, 5.25, 7.01], [-1.43, 0.54, 7.38], [-3.35, 3.95, 7.5], [-1.59, 2.47, 7.81], [-3.34, 4.14, 9.78], [-3.52, 6.04, 10.25], [-1.61, 2.71, 10.17], [-3.35, 1.31, 10.72], [-1.61, 3.07, 12.45], [-1.78, 4.97, 13.01], [-3.34, 1.65, 13.01], [-1.61, 0.24, 13.58], [-3.34, 2.07, 15.28], [-3.51, 3.97, 15.85], [-1.6, 0.66, 15.85], [-3.68, 5.88, 16.41], [-1.59, 1.08, 18.11], [-1.76, 2.98, 18.68], [-3.67, 6.3, 18.68], [-1.93, 4.88, 19.24], [-3.32, 0.08, 20.95], [-3.49, 1.99, 21.51], [-1.93, 5.3, 21.51], [-3.66, 3.89, 22.07], [-2.0, 5.75, 23.81], [-1.84, 1.02, 24.36], [-3.69, 4.33, 24.23], [-2.01, 2.94, 24.98], [-3.48, 4.09, 28.12], [-1.4, 6.39, 27.37], [-1.64, 3.08, 27.17], [-6.33, 2.5, 28.12], [-5.1, 5.25, 7.01], [-4.9, 0.54, 7.38], [-6.82, 3.95, 7.5], [-5.07, 2.47, 7.81], [-6.82, 4.14, 9.78], [-6.99, 6.04, 10.25], [-5.08, 2.71, 10.17], [-6.82, 1.31, 10.72], [-5.08, 3.07, 12.45], [-5.25, 4.97, 13.01], [-6.82, 1.65, 13.01], [-5.08, 0.24, 13.58], [-6.81, 2.07, 15.28], [-6.98, 3.97, 15.85], [-5.07, 0.66, 15.85], [-7.15, 5.88, 16.41], [-5.06, 1.08, 18.11], [-5.23, 2.98, 18.68], [-7.14, 6.3, 18.68], [-5.4, 4.88, 19.24], [-6.79, 0.08, 20.95], [-6.96, 1.99, 21.51], [-5.4, 5.3, 21.51], [-7.13, 3.89, 22.07], [-5.42, 5.79, 23.89], [-5.24, 1.08, 24.5], [-7.19, 4.37, 24.28], [-5.4, 3.05, 25.0], [-0.43, 4.83, 26.6], [-4.6, 0.31, 27.53], [-5.31, 4.13, 26.92], [-2.14, 1.23, 28.2], [0.0, 0.79, 40.86], [-2.86, 5.84, 40.87], [-5.78, 4.72, 40.85], [-4.03, 1.92, 40.85], [-5.08, 6.64, 41.27], [-2.0, 1.29, 41.06], [-0.86, 5.34, 41.06], [-6.13, 2.66, 41.03], [-3.68, 3.97, 41.03], [-3.42, 3.95, 38.86], [0.55, 2.69, 38.86], [-2.05, 1.4, 38.85], [-0.82, 5.23, 38.85], [-1.43, 3.32, 38.82], [-5.61, 4.71, 38.89], [-4.2, 1.93, 38.88], [-2.95, 5.98, 38.88], [0.08, 0.65, 38.88], [0.22, 0.67, 36.72], [-3.09, 5.97, 36.72], [-5.74, 4.72, 36.71], [-4.08, 1.91, 36.71], [-5.08, 6.63, 36.7], [-1.95, 1.33, 36.7], [-0.92, 5.31, 36.7], [-6.18, 2.67, 36.7], [-3.63, 3.96, 36.7], [-3.42, 4.0, 34.5], [0.54, 2.63, 34.49], [-2.11, 1.4, 34.46], [-0.77, 5.23, 34.48], [-1.44, 3.31, 34.54], [-5.6, 4.65, 34.6], [-4.23, 1.99, 34.6], [-2.89, 5.99, 34.61], [0.01, 0.65, 34.61], [0.21, 0.67, 32.44], [-3.15, 5.98, 32.45], [-5.7, 4.69, 32.44], [-4.08, 1.94, 32.44], [-5.1, 6.64, 32.4], [-1.96, 1.37, 32.33], [-0.92, 5.24, 32.39], [-6.18, 2.66, 32.37], [-3.63, 3.97, 32.36], [-3.68, 4.09, 29.98], [-6.24, 2.52, 29.94], [-2.13, 1.38, 30.27], [-0.76, 5.19, 30.45], [-1.43, 3.32, 30.05], [-5.65, 4.59, 30.23], [-4.17, 2.04, 30.27], [-2.84, 5.94, 30.36], [0.0, 0.62, 30.3]], "largest_force_eV_per_A": 0.076}, "notes_on_the_results": {"warnings": ["The Fermi level has reached r²SCAN's own conduction band, whose carriers hold it back, so the barriers are less sure. The edges are read just behind the relaxed atoms.", "A negative barrier's size isn't reliable, since the edges were corrected after the charge had settled, and the k-mesh misses the band's extremum. It means that there is little or no barrier, and that the other is about the gap.", "The joined cell has rearranged, moving an atom of Hg in HgCdO₂ by 2.4 Å, and another search could end elsewhere.", "The crystals have begun to react or mix, and the values include that. These atoms have lost at least half of their shortest bonds to their own crystal, and are bonded to the other: 2 O of HgCdO₂ (from Hg to Nb)."]}, "run_times": ["structure search with the learned potential PET-MAD and D3 (118 atoms): 255 s on 16 vCPUs (Intel Xeon).", "r²SCAN+rVV10 potentials and edges of a bulk crystal in our DFT code (4 atoms): 4 s on 16 vCPUs (AMD EPYC).", "HSE06 band edges of a bulk crystal in our DFT code (4 atoms): 6 s on 16 vCPUs (AMD EPYC).", "r²SCAN+rVV10 relaxation of a slab in our DFT code, 5 runs (54 to 118 atoms): 51 to 1,109 s each on 16 vCPUs (AMD EPYC, Intel Xeon).", "r²SCAN+rVV10 single point of a slab in our DFT code, 3 runs (54 to 118 atoms): 36 to 432 s each on 16 vCPUs (AMD EPYC, Intel Xeon)."]}